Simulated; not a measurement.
{"material": "C2/m SrBi₂O₄(100) on R-3m KYS₂(10-14)", "family": "junctions of semiconductors and insulators", "design": {"substrate": "KYS2", "film": "SrBi2O4", "fit": 1}, "method": "One abrupt interface between two stoichiometric slabs in vacuum, at 0 K, with the film strained to the substrate. Indices are on the axes of each space group's standard setting. Each crystal was relaxed beforehand in r²SCAN+rVV10 in VASP. The learned potential PET-MAD ranked its faces and endings, and with D3 chose the arrangement, and but for magnetic metals and some other magnets set the film's thinning and inner displacements and each slab's far face, which DFT holds as they are. r²SCAN+rVV10 in our DFT code (PAW, 480 eV, dipole correction) relaxed up to 6 Å on each side of the interface, and the same atoms of each slab alone, for up to three pairs of endings. The values are those of the pair with the highest work of separation less the cost of its two cuts, which is the potential's less what the bare slabs gain in DFT. Band edges are those of the unstrained bulk crystals in HSE06, plus any spin–orbit shift from r²SCAN in VASP, lined up by the atoms' potentials in each slab's middle, and followed to the interface along any field there.", "check_against_measurements": {"summary": "The valence offsets were compared with published measurements on 103 pairs, whatever face was measured, and the conduction offsets on 40, many of them derived from measured gaps. They were 0.91 and 0.93 eV off (root mean square). Half of the valence offsets were within 0.38 eV, but 19 missed by over 1 eV, and the worst by 3.9 eV. Sorted afterwards, those with a face that is said to be made neutral by a partly filled plane, or with a warning of a field, did no better than predicting no change, and those with a gap of over 6 eV were about 1.2 eV off. The work and the dipole are unchecked. About a fifth of the library was added after this comparison: most of its magnets, ordered alloys and semimetals, every crystal of over 24 atoms, and those with Pr, Nd or a noble gas.", "properties": {"valence offset": {"bar": "missed, with a mean error in a change of 0.92 eV, against a bar of 0.35 and 1.76 for predicting no change", "least_change_taken_as_resolved": "0.95 eV"}, "conduction offset": {"bar": "missed, with a mean error in a change of 0.70 eV, against a bar of 0.35 and 1.42 for predicting no change", "least_change_taken_as_resolved": "0.95 eV"}}}, "known_limit": "Our DFT code often warns that a k-mesh, which is shifted off Γ, lacks the crystal's symmetry. For 107 bulk crystals with that warning, the HSE06 gaps were within 0.1 eV of VASP's. Its effect on the slabs is untested.", "warnings": ["Nothing tests how far the two crystals would react in time, or whether this interface could be grown. Other faces, endings or oxygen contents can give very different values."], "substrate": {"formula": "KYS2", "space_group": "R-3m", "lattice_lengths_A": [4.027, 4.027, 21.817], "face": "(10-14)", "cells_in_the_ending": 1, "outer_planes_before_relaxing": "KYS, S at 0.4 Å, KYS at 3.1 Å", "on_the_relaxed_bare_face": "each element's outermost atom lies at a depth of 0.0 Å for K, 0.0 Å for S and 0.4 Å for Y", "hse06_gap_eV": 3.25, "r2scan_rvv10_gap_without_spin_orbit_coupling_eV": 2.68, "spin_orbit_coupling_included": true, "bare_ionisation_energy_eV": 5.42, "bare_electron_affinity_eV": 2.16}, "film": {"formula": "SrBi2O4", "space_group": "C2/m", "lattice_lengths_A": [19.207, 4.337, 6.036], "face": "(100)", "cells_in_the_ending": 1, "outer_planes_before_relaxing": "BiO₂, Bi at 0.4 Å, O at 1.9 Å, O at 2.5 Å", "on_the_relaxed_bare_face": "each element's outermost atom lies at a depth of 0.0 Å for Bi, 0.3 Å for O and 3.1 Å for Sr", "note": "The lattice lengths are the unstrained crystal's, and the bare levels the strained film's.", "hse06_gap_eV": 3.53, "r2scan_rvv10_gap_without_spin_orbit_coupling_eV": 2.99, "spin_orbit_coupling_included": true, "bare_ionisation_energy_eV": 5.39, "bare_electron_affinity_eV": 1.86}, "fit": "4 cells of SrBi₂O₄(100) on 3 of KYS₂(10-14), with [010] along [20-2-1], in 104.3 Å² and 196 atoms; the film is strained by +0.1% and −0.5% in the plane and +0.4% along its normal", "values": {"valence_offset_eV": -0.6, "conduction_offset_eV": -0.32, "work_of_separation_J_per_m2": 0.38, "shortest_distance_across_A": 2.3, "interface_dipole_eV": -0.63, "alignment": "staggered (type II), with the lower conduction edge in SrBi₂O₄ and the higher valence edge in KYS₂"}, "standard_errors": {}, "definitions": {"valence_offset_eV": "The film's valence edge less the substrate's.", "conduction_offset_eV": "The film's conduction edge less the substrate's.", "work_of_separation_J_per_m2": "The energy to part the interface into two relaxed slabs, with the film still strained.", "shortest_distance_across_A": "The shortest distance between an atom of the substrate and one of the film.", "interface_dipole_eV": "How far joining raises the film's levels against the substrate's, from where a common vacuum level puts them."}, "search": ["the learned potential PET-MAD, with D3's dispersion, relaxed 32 placings, and has a work of separation of 0.40 J/m² for this one", "KYS₂ ends, before relaxing and in one cell of its face, in KYS, S at 0.4 Å, KYS at 3.1 Å", "SrBi₂O₄ ends, before relaxing and in one cell of its face, in BiO₂, Bi at 0.4 Å, O at 1.9 Å, O at 2.5 Å"], "other_endings": [], "bonding": "shortest distance across 2.30 Å (O–Y, the film's atom first); contacts within 1.17 times their covalent radii and 0.7 Å of both atoms' shortest: O–Y 1.0 per nm² at 2.30 Å, O–K 1.0 per nm² at 3.05 Å, Bi–K 2.9 per nm² at 3.36–3.68 Å, Bi–Y 1.9 per nm² at 3.42–3.78 Å", "structure": {"cell_A": [[0.0, 8.631, 0.0], [-12.08, 0.0, 0.0], [0.0, 0.0, 50.4]], "symbols": "S K Y S S K Y S S K Y S S K Y S S K Y S S K Y S S K Y S S K Y S S K Y S S K Y S S K Y S S K Y S S K Y S S K Y S S K Y S S K Y S S K Y S S K Y S S K Y S S K Y S S K Y S Bi O O Bi O O Sr Sr O O Bi O O Bi Bi O O Bi O O Sr Sr O O Bi O O Bi Bi O O Bi O O Sr Sr O O Bi O O Bi Bi O O Bi O O Sr Sr O O Bi O O Bi Bi O O Bi O O Sr Sr O O Bi O O Bi Bi O O Bi O O Sr Sr O O Bi O O Bi Bi O O Bi O O Sr Sr O O Bi O O Bi Bi O O Bi O O Sr Sr O O Bi O O Bi", "substrate_atoms": 84, "positions_from_the_learned_potential_A": [[-6.04, 8.44, 6.59], [-8.05, 5.95, 6.59], [-8.05, 1.54, 6.97], [-6.04, 3.46, 6.94], [-4.03, 1.66, 9.62], [-6.04, 7.83, 9.69], [-6.04, 3.58, 9.69], [-8.05, 5.43, 9.87], [-6.04, 3.56, 12.46], [-8.05, 1.12, 12.64], [-8.05, 5.43, 12.64], [-6.04, 7.31, 12.82], [-4.03, 5.43, 15.4], [-6.04, 3.0, 15.58], [-6.04, 7.31, 15.58], [-8.05, 0.56, 15.76], [-6.04, 7.31, 18.34], [-8.05, 4.87, 18.52], [-8.05, 0.56, 18.52], [-6.04, 2.44, 18.7], [-4.02, 0.56, 21.25], [-6.04, 6.77, 21.44], [-6.04, 2.41, 21.46], [-8.05, 4.32, 21.54], [-6.03, 2.52, 24.2], [-7.96, 0.04, 24.53], [-8.04, 4.42, 24.18], [-6.03, 6.17, 24.53], [-2.01, 8.44, 6.59], [-4.02, 5.95, 6.59], [-4.03, 1.54, 6.97], [-2.01, 3.46, 6.94], [-12.08, 1.66, 9.62], [-2.01, 7.83, 9.69], [-2.01, 3.58, 9.69], [-4.03, 5.43, 9.87], [-2.01, 3.56, 12.46], [-4.03, 1.12, 12.64], [-4.03, 5.43, 12.64], [-2.01, 7.31, 12.82], [-0.0, 5.43, 15.4], [-2.01, 3.0, 15.58], [-2.01, 7.31, 15.58], [-4.03, 0.56, 15.76], [-2.01, 7.31, 18.34], [-4.03, 4.87, 18.52], [-4.03, 0.56, 18.52], [-2.01, 2.44, 18.7], [-12.08, 0.55, 21.3], [-1.97, 6.75, 21.48], [-1.97, 2.45, 21.48], [-4.02, 4.32, 21.53], [-2.05, 2.48, 24.24], [-4.03, 0.02, 24.25], [-4.02, 4.42, 24.16], [-2.05, 6.19, 24.58], [-10.06, 8.44, 6.59], [-12.07, 5.95, 6.59], [-0.0, 1.54, 6.97], [-10.06, 3.46, 6.94], [-8.05, 1.66, 9.62], [-10.06, 7.83, 9.69], [-10.07, 3.58, 9.69], [-0.0, 5.43, 9.87], [-10.07, 3.56, 12.46], [-12.08, 1.12, 12.64], [-12.08, 5.43, 12.64], [-10.07, 7.31, 12.82], [-8.05, 5.43, 15.4], [-10.07, 3.0, 15.58], [-10.07, 7.31, 15.58], [-12.08, 0.56, 15.76], [-10.07, 7.31, 18.34], [-12.08, 4.87, 18.52], [-12.08, 0.56, 18.52], [-10.07, 2.44, 18.7], [-8.05, 0.56, 21.29], [-10.09, 6.75, 21.49], [-10.1, 2.43, 21.5], [-12.07, 4.3, 21.66], [-10.01, 2.48, 24.25], [-0.04, 0.02, 24.55], [-0.02, 4.37, 24.57], [-10.03, 6.19, 24.56], [-2.57, 8.52, 43.81], [-1.93, 2.05, 43.51], [-0.45, 8.52, 43.49], [-11.84, 2.05, 43.39], [-3.27, 8.52, 41.91], [-11.89, 6.36, 41.38], [-2.23, 2.05, 40.75], [-5.1, 8.52, 40.22], [-1.46, 8.53, 39.59], [-4.07, 2.04, 39.06], [-1.54, 8.54, 37.58], [-0.85, 2.05, 37.42], [-5.42, 8.51, 37.43], [-4.76, 6.35, 37.14], [-1.88, 2.05, 34.23], [-1.23, 8.52, 33.94], [-11.83, 2.03, 33.95], [-5.1, 8.5, 33.79], [-2.58, 6.36, 32.31], [-5.19, 8.51, 31.78], [-1.55, 8.51, 31.15], [-4.43, 2.03, 30.63], [-0.75, 2.11, 29.86], [-3.37, 8.52, 29.49], [-0.76, 6.36, 27.88], [-0.13, 8.51, 27.56], [-4.71, 2.03, 27.9], [-4.07, 8.48, 27.6], [-8.61, 8.52, 43.81], [-7.96, 2.05, 43.51], [-6.49, 8.52, 43.49], [-5.8, 2.05, 43.39], [-9.31, 8.52, 41.91], [-5.86, 6.36, 41.38], [-8.27, 2.05, 40.75], [-11.14, 8.52, 40.22], [-7.5, 8.53, 39.59], [-10.11, 2.04, 39.06], [-7.58, 8.54, 37.58], [-6.89, 2.05, 37.42], [-11.46, 8.51, 37.43], [-10.8, 6.35, 37.14], [-7.92, 2.05, 34.23], [-7.27, 8.52, 33.94], [-5.79, 2.03, 33.95], [-11.14, 8.5, 33.79], [-8.62, 6.36, 32.31], [-11.25, 8.51, 31.77], [-7.6, 8.51, 31.18], [-10.45, 2.05, 30.63], [-6.85, 2.0, 29.98], [-9.46, 8.51, 29.5], [-6.89, 6.36, 27.98], [-6.21, 8.51, 27.77], [-10.68, 2.07, 27.88], [-10.02, 8.48, 27.58], [-2.57, 4.21, 43.81], [-1.93, 6.37, 43.51], [-0.45, 4.21, 43.49], [-11.84, 6.37, 43.39], [-3.27, 4.21, 41.91], [-11.89, 2.05, 41.38], [-2.23, 6.36, 40.75], [-5.1, 4.2, 40.22], [-1.46, 4.21, 39.59], [-4.07, 6.35, 39.06], [-1.54, 4.22, 37.58], [-0.85, 6.37, 37.42], [-5.42, 4.2, 37.43], [-4.76, 2.04, 37.14], [-1.88, 6.36, 34.23], [-1.23, 4.2, 33.94], [-11.83, 6.35, 33.95], [-5.1, 4.18, 33.79], [-2.58, 2.05, 32.31], [-5.18, 4.19, 31.77], [-1.57, 4.2, 31.17], [-4.44, 6.36, 30.64], [-0.76, 6.32, 29.91], [-3.33, 4.18, 29.42], [-0.74, 2.04, 27.84], [-12.05, 4.21, 26.84], [-4.72, 6.36, 27.97], [-4.13, 4.2, 27.57], [-8.61, 4.21, 43.81], [-7.96, 6.37, 43.51], [-6.49, 4.21, 43.49], [-5.8, 6.37, 43.39], [-9.31, 4.21, 41.91], [-5.86, 2.05, 41.38], [-8.27, 6.36, 40.75], [-11.14, 4.2, 40.22], [-7.5, 4.21, 39.59], [-10.11, 6.35, 39.06], [-7.58, 4.22, 37.58], [-6.89, 6.37, 37.42], [-11.46, 4.2, 37.43], [-10.8, 2.04, 37.14], [-7.92, 6.36, 34.23], [-7.27, 4.2, 33.94], [-5.79, 6.35, 33.95], [-11.14, 4.18, 33.79], [-8.62, 2.05, 32.31], [-11.25, 4.19, 31.78], [-7.58, 4.2, 31.13], [-10.46, 6.33, 30.65], [-6.85, 6.39, 30.0], [-9.48, 4.19, 29.49], [-6.87, 2.03, 27.96], [-6.22, 4.19, 27.97], [-10.69, 6.32, 27.97], [-9.92, 4.21, 27.49]], "relaxed_positions_A": [[-6.04, 8.44, 6.59], [-8.05, 5.95, 6.59], [-8.05, 1.54, 6.97], [-6.04, 3.46, 6.94], [-4.03, 1.66, 9.62], [-6.04, 7.83, 9.69], [-6.04, 3.58, 9.69], [-8.05, 5.43, 9.87], [-6.04, 3.56, 12.46], [-8.05, 1.12, 12.64], [-8.05, 5.43, 12.64], [-6.04, 7.31, 12.82], [-4.03, 5.43, 15.4], [-6.04, 3.0, 15.58], [-6.04, 7.31, 15.58], [-8.05, 0.56, 15.76], [-6.04, 7.31, 18.34], [-8.05, 4.87, 18.52], [-8.05, 0.56, 18.52], [-6.04, 2.44, 18.7], [-4.02, 0.57, 21.25], [-6.05, 6.78, 21.44], [-6.05, 2.41, 21.44], [-8.06, 4.32, 21.55], [-6.03, 2.52, 24.22], [-7.97, 0.04, 24.5], [-8.05, 4.41, 24.18], [-6.03, 6.16, 24.57], [-2.01, 8.44, 6.59], [-4.02, 5.95, 6.59], [-4.03, 1.54, 6.97], [-2.01, 3.46, 6.94], [-12.08, 1.66, 9.62], [-2.01, 7.83, 9.69], [-2.01, 3.58, 9.69], [-4.03, 5.43, 9.87], [-2.01, 3.56, 12.46], [-4.03, 1.12, 12.64], [-4.03, 5.43, 12.64], [-2.01, 7.31, 12.82], [0.0, 5.43, 15.4], [-2.01, 3.0, 15.58], [-2.01, 7.31, 15.58], [-4.03, 0.56, 15.76], [-2.01, 7.31, 18.34], [-4.03, 4.87, 18.52], [-4.03, 0.56, 18.52], [-2.01, 2.44, 18.7], [-12.08, 0.56, 21.3], [-1.97, 6.75, 21.47], [-1.97, 2.44, 21.47], [-4.03, 4.32, 21.52], [-2.07, 2.48, 24.25], [-4.05, 0.03, 24.23], [-4.02, 4.42, 24.15], [-2.06, 6.2, 24.6], [-10.06, 8.44, 6.59], [-12.07, 5.95, 6.59], [-0.0, 1.54, 6.97], [-10.06, 3.46, 6.94], [-8.05, 1.66, 9.62], [-10.06, 7.83, 9.69], [-10.07, 3.58, 9.69], [-0.0, 5.43, 9.87], [-10.07, 3.56, 12.46], [-12.08, 1.12, 12.64], [-12.08, 5.43, 12.64], [-10.07, 7.31, 12.82], [-8.05, 5.43, 15.4], [-10.07, 3.0, 15.58], [-10.07, 7.31, 15.58], [-12.08, 0.56, 15.76], [-10.07, 7.31, 18.34], [-12.08, 4.87, 18.52], [-12.08, 0.56, 18.52], [-10.07, 2.44, 18.7], [-8.06, 0.56, 21.3], [-10.1, 6.76, 21.49], [-10.1, 2.43, 21.5], [-12.08, 4.3, 21.67], [-10.03, 2.48, 24.27], [-0.04, 0.03, 24.53], [-0.04, 4.37, 24.56], [-10.04, 6.19, 24.59], [-2.56, 8.52, 43.8], [-1.92, 2.05, 43.5], [-0.44, 8.52, 43.48], [-11.84, 2.05, 43.38], [-3.27, 8.52, 41.9], [-11.89, 6.36, 41.36], [-2.22, 2.05, 40.73], [-5.09, 8.51, 40.21], [-1.45, 8.53, 39.58], [-4.06, 2.03, 39.04], [-1.53, 8.53, 37.56], [-0.85, 2.05, 37.41], [-5.41, 8.51, 37.41], [-4.76, 6.35, 37.12], [-1.87, 2.04, 34.22], [-1.22, 8.51, 33.93], [-11.82, 2.03, 33.93], [-5.09, 8.49, 33.77], [-2.57, 6.36, 32.3], [-5.17, 8.51, 31.77], [-1.54, 8.51, 31.14], [-4.43, 2.03, 30.61], [-0.75, 2.11, 29.86], [-3.36, 8.51, 29.47], [-0.77, 6.36, 27.88], [-0.13, 8.51, 27.58], [-4.71, 2.03, 27.91], [-4.08, 8.48, 27.58], [-8.6, 8.52, 43.8], [-7.96, 2.05, 43.5], [-6.48, 8.52, 43.48], [-5.8, 2.05, 43.38], [-9.3, 8.52, 41.9], [-5.85, 6.36, 41.36], [-8.26, 2.05, 40.73], [-11.13, 8.51, 40.21], [-7.49, 8.53, 39.58], [-10.1, 2.03, 39.04], [-7.57, 8.53, 37.56], [-6.89, 2.05, 37.41], [-11.45, 8.51, 37.41], [-10.8, 6.35, 37.12], [-7.91, 2.04, 34.22], [-7.26, 8.51, 33.93], [-5.78, 2.03, 33.93], [-11.13, 8.49, 33.77], [-8.61, 6.36, 32.3], [-11.23, 8.51, 31.76], [-7.59, 8.51, 31.17], [-10.44, 2.05, 30.6], [-6.84, 2.0, 29.98], [-9.44, 8.51, 29.47], [-6.88, 6.36, 27.98], [-6.21, 8.51, 27.8], [-10.68, 2.07, 27.87], [-10.03, 8.48, 27.55], [-2.56, 4.2, 43.8], [-1.92, 6.36, 43.5], [-0.44, 4.2, 43.48], [-11.84, 6.36, 43.38], [-3.27, 4.2, 41.9], [-11.89, 2.04, 41.36], [-2.22, 6.36, 40.73], [-5.09, 4.2, 40.21], [-1.45, 4.21, 39.58], [-4.06, 6.35, 39.04], [-1.53, 4.22, 37.56], [-0.85, 6.36, 37.41], [-5.41, 4.19, 37.41], [-4.76, 2.03, 37.12], [-1.87, 6.36, 34.22], [-1.22, 4.2, 33.93], [-11.82, 6.34, 33.93], [-5.09, 4.18, 33.77], [-2.57, 2.05, 32.3], [-5.16, 4.18, 31.76], [-1.56, 4.2, 31.16], [-4.43, 6.35, 30.62], [-0.76, 6.31, 29.91], [-3.32, 4.18, 29.41], [-0.74, 2.04, 27.83], [-12.06, 4.2, 26.86], [-4.71, 6.35, 27.98], [-4.13, 4.2, 27.56], [-8.6, 4.2, 43.8], [-7.96, 6.36, 43.5], [-6.48, 4.2, 43.48], [-5.8, 6.36, 43.38], [-9.3, 4.2, 41.9], [-5.85, 2.04, 41.36], [-8.26, 6.36, 40.73], [-11.13, 4.2, 40.21], [-7.49, 4.21, 39.58], [-10.1, 6.35, 39.04], [-7.57, 4.22, 37.56], [-6.89, 6.36, 37.41], [-11.45, 4.19, 37.41], [-10.8, 2.03, 37.12], [-7.91, 6.36, 34.22], [-7.26, 4.2, 33.93], [-5.78, 6.34, 33.93], [-11.13, 4.18, 33.77], [-8.61, 2.05, 32.3], [-11.23, 4.18, 31.77], [-7.57, 4.2, 31.12], [-10.45, 6.33, 30.62], [-6.85, 6.38, 30.0], [-9.47, 4.19, 29.46], [-6.87, 2.03, 27.97], [-6.22, 4.19, 27.99], [-10.7, 6.31, 27.96], [-9.92, 4.21, 27.46]], "largest_force_eV_per_A": 0.067}, "run_times": ["structure search with the learned potential PET-MAD and D3 (196 atoms): 365 s on 16 vCPUs (Intel Xeon).", "r²SCAN+rVV10 potentials and edges of a bulk crystal in our DFT code, 2 runs (4 to 14 atoms): 8 to 9 s each on 16 vCPUs (AMD EPYC, Intel Xeon).", "HSE06 band edges of a bulk crystal in our DFT code, 2 runs (4 to 14 atoms): 9 to 13 s each on 16 vCPUs (AMD EPYC).", "r²SCAN+rVV10 relaxation of a slab in our DFT code, 3 runs (84 to 196 atoms): 45 to 363 s each on 16 vCPUs (AMD EPYC, Intel Xeon).", "r²SCAN+rVV10 single point of a slab in our DFT code, 3 runs (84 to 196 atoms): 22 to 390 s each on 16 vCPUs (AMD EPYC, Intel Xeon)."]}